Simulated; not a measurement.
{"series": "The size of a vacancy of Zn in crystals with a gap, at the charge -1", "what_changes": "the host", "about": "These values are gathered from the members' own records, and the series may have further members that aren't given here. A pair of members is compared in the methods that have both. The methods disagree on it if two put it in opposite orders, each by more than any stated margin, and it's otherwise too close to tell if one is within that margin. Signs are counted likewise. A percentage is null where the mean size is within the margin. Agreement between methods doesn't show that they're right.", "quantities": [{"quantity": "the relaxation volume with the Fermi level tied to the valence band's edge, in Å³", "methods_and_checks": ["Plane-wave PAW DFT, from supercells' stresses, with each method on its own lattice. Against measurements, and as a share of their mean size, HSE06 missed the volumes of 12 dopants in Si, Ge, GaAs and diamond by 20% on average, the pressure shifts of 16 levels in Si, Ge, GaAs and InP by 19%, and the traceless dipoles of 6 defects in Si and diamond by 26%, with every clear sign right. Most of those levels' shifts are largely the band's own. No other host was checked, and so no oxide or nitride."], "members": [{"member": "wurtzite ZnO", "HSE06": 2.9, "DD-r²SCAN": 2.4, "HSEsol": 1.8}, {"member": "zinc-blende ZnSe", "HSE06": -9.6, "DD-r²SCAN": -10.3, "HSEsol": -13.1}, {"member": "zinc-blende ZnTe", "HSE06": -16.1, "DD-r²SCAN": -15.9, "HSEsol": -19.7}], "agreement": {"margin": 0.7, "all methods": {"on_each_member's_sign": {"agree": 3, "disagree": 0}, "on_each_pair's_order": {"agree": 3, "disagree": 0}}, "DD-r²SCAN against HSE06": {"on_each_member's_sign": {"agree": 3, "disagree": 0}, "on_each_pair's_order": {"agree": 3, "disagree": 0}, "mean_difference": -0.333, "mean_absolute_difference_as_percent_of_the_mean_size": 4.9, "mean_absolute_difference_in_changes_between_members_as_percent_of_their_mean_size": 4.7}, "HSEsol against HSE06": {"on_each_member's_sign": {"agree": 3, "disagree": 0}, "on_each_pair's_order": {"agree": 3, "disagree": 0}, "mean_difference": -2.73, "mean_absolute_difference_as_percent_of_the_mean_size": 28.7, "mean_absolute_difference_in_changes_between_members_as_percent_of_their_mean_size": 13.2}}}]}